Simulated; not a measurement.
{"formula": "Y2AlSn2", "space_group": "Immm", "property": "plasma frequency and Fermi velocity", "method": {"name": "r²SCAN", "program": "The DFT code and BoltzTraP2 26.3.1", "known_error": "In our tests on 28 metals, its plasma frequencies missed the measured ones by 13% in the median and were mostly too high, most of all in the magnets Fe and FeSn, at 1.7 and 2.6 times the measured."}, "notes": ["BoltzTraP2 interpolated the bands from 1718 irreducible k-points. The sums over the Fermi surface are at 300 K, without spin–orbit coupling. The plasma frequency is Drude's, unscreened. All electrons are taken to have one mean free path λ, which isn't calculated. Correlations that make electrons heavier are left out."], "structure": {"cell": {"a": 4.268, "b": 6.597, "c": 9.023}, "sites": [["Y", "4i", 0, 0, 0.2842], ["Al", "2b", 0, 0.5, 0.5], ["Sn", "4g", 0, 0.2797, 0]], "relaxed_in": "r²SCAN", "starting_structure": "a guess, made by putting other elements into another crystal's structure, and relaxing or resizing it with learned potentials"}, "values": {"plasma_frequency_eV": 4.3, "rms_fermi_velocity_1e5_m_per_s": 6.07, "resistivity_times_mean_free_path_1e-16_ohm_m2": 17.1, "lowest_plasma_frequency_eV": 3.05, "highest_plasma_frequency_eV": 5.35, "resistivity_times_mean_free_path_along_best_axis_1e-16_ohm_m2": 12.6, "resistivity_times_mean_free_path_along_worst_axis_1e-16_ohm_m2": 27.1}, "ground_state": {"method": "r²SCAN", "program": "dft", "energy_above_hull_meV_per_atom": 63, "magnetic_order": "none"}, "notes_on_the_results": {"notes": ["The plasma frequency is 5.35 eV along b, 4.19 along a and 3.05 along c, with a root mean square of 4.30. On their own k-mesh, these sums have 0.49 states per eV and atom at the Fermi level.", "The resistivity times λ is 12.6 × 10⁻¹⁶ Ω m² along b, 16.8 along a and 27.1 along c, with a harmonic mean of 17.1."]}, "run_times": {"this_property": ["r²SCAN single point with band energies, 2 runs (5 atoms, 360 k-points): 10 s (bands at 106 k-points) and 17 s (bands at 268 k-points) on 4 vCPUs (AMD EPYC).", "r²SCAN single point with band energies, 5 runs (5 atoms, 360 k-points): from 5 s (bands at 320 k-points) to 14 s (bands at 1,718 k-points) on 16 vCPUs (AMD EPYC), summing to 41 s.", "BoltzTraP2, band interpolation and Boltzmann transport, 4 runs (5 atoms, 4 bands): from 7 s (106 irreducible k-points) to 19 s (1,718 irreducible k-points) on 4 vCPUs (Intel Xeon), summing to 47 s.", "Together these used 16 vCPU-minutes."]}}